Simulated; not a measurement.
{"series": "Wet etching by water, helped by NH₃, with 3 further water molecules: Si–NH₂, with NH₂ or OH on the centre", "what_changes": "the number of OH groups on the centre", "about": "These values are gathered from the members' own records, and the series may have further members that aren't given here. A pair of members is compared in the methods that have both. The methods disagree on it if two put it in opposite orders, each by more than any stated margin, and it's otherwise too close to tell if one is within that margin. Signs are counted likewise. A percentage is null where the mean size is within the margin. Agreement between methods doesn't show that they're right.", "quantities": [{"quantity": "the free-energy barrier at 25 °C, in kJ/mol, as the largest rise from the separate reactants, their complex or an intermediate", "methods_and_checks": ["Each cluster is a free molecule, whose name gives the bond that breaks after a dash, or as atoms 1 and 2 of its SMILES, and one step's rate isn't a film's etch rate. The functionals' values are def2-TZVPD single points by PySCF 2.15.1, in SMD water unless another continuum is named, on B3LYP-D4's structures, which a learned potential proposed, and with B3LYP-D4's vibrations. Any CCSD(T) is Psi4 1.11's DLPNO, with MP2's correction to the basis limit and ωB97M-V's solvation. The separate reactants are the cluster alone, and the etchant with its waters, each at 1 mol/L but for water, which is pure. Every method's barrier is along the path whose top is the lowest found by ωB97M-V, though it may start from a minimum beside that path, and every method's highest free energy is on that same path, which needn't be the lowest by the other methods. These calculations missed their check against measurements. ωB97M-V's barriers are 13 kJ/mol (17%) off on average for molecules in water, and order 49 of 53 clearly different pairs rightly, but its differences are about as far off as the measured ones are large. Against films' etch rates it's 27 kJ/mol (30%) off for Si, Ge and their compounds, and 44 (54%) too low for metals' oxides. It orders only 24 of 35 clear pairs of films rightly, and wrongly makes nitride faster than silica in dilute HF, and Ge slower than Si in H₂O₂.", "Water's own path also runs in such a bath, so a barrier above water's doesn't mean that this etchant slows the step."], "members": [{"member": "Si(NH₂)₃–NH₂", "note": "Associative.", "ωB97M-V": 70.6, "PBE0-D3(BJ)": 57.8, "r²SCAN-D4": 51.9, "LC-ωPBE-D3(BJ)": 66.9, "ωB97M-V in C-PCM": 77.3}, {"member": "Si(NH₂)₂(OH)–NH₂", "note": "Direct.", "ωB97M-V": 58.9, "PBE0-D3(BJ)": 55.4, "r²SCAN-D4": 48.5, "LC-ωPBE-D3(BJ)": 58.1, "CCSD(T)": 65.6, "ωB97M-V in C-PCM": 72.2}, {"member": "Si(NH₂)(OH)₂–NH₂", "note": "Associative.", "ωB97M-V": 51.5, "PBE0-D3(BJ)": 49.6, "r²SCAN-D4": 41.2, "LC-ωPBE-D3(BJ)": 50.9, "CCSD(T)": 58.3, "ωB97M-V in C-PCM": 57.8}, {"member": "Si(OH)₃–NH₂", "note": "Associative.", "ωB97M-V": 44.3, "PBE0-D3(BJ)": 43.0, "r²SCAN-D4": 34.6, "LC-ωPBE-D3(BJ)": 43.2, "CCSD(T)": 49.8, "ωB97M-V in C-PCM": 53.7}], "agreement": {"margin": 4.0, "all methods": {"on_each_member's_sign": {"agree": 4, "disagree": 0}, "on_each_pair's_order": {"agree": 5, "disagree": 0, "too_close_to_tell": 1}}, "PBE0-D3(BJ) against ωB97M-V": {"on_each_member's_sign": {"agree": 4, "disagree": 0}, "on_each_pair's_order": {"agree": 5, "disagree": 0, "too_close_to_tell": 1}, "mean_difference": -4.87, "mean_absolute_difference_as_percent_of_the_mean_size": 8.7, "mean_absolute_difference_in_changes_between_members_as_percent_of_their_mean_size": 41.8}, "r²SCAN-D4 against ωB97M-V": {"on_each_member's_sign": {"agree": 4, "disagree": 0}, "on_each_pair's_order": {"agree": 5, "disagree": 0, "too_close_to_tell": 1}, "mean_difference": -12.3, "mean_absolute_difference_as_percent_of_the_mean_size": 21.8, "mean_absolute_difference_in_changes_between_members_as_percent_of_their_mean_size": 31.4}, "LC-ωPBE-D3(BJ) against ωB97M-V": {"on_each_member's_sign": {"agree": 4, "disagree": 0}, "on_each_pair's_order": {"agree": 6, "disagree": 0}, "mean_difference": -1.55, "mean_absolute_difference_as_percent_of_the_mean_size": 2.8, "mean_absolute_difference_in_changes_between_members_as_percent_of_their_mean_size": 11.1}, "ωB97M-V in C-PCM against ωB97M-V": {"on_each_member's_sign": {"agree": 4, "disagree": 0}, "on_each_pair's_order": {"agree": 6, "disagree": 0}, "mean_difference": 8.93, "mean_absolute_difference_as_percent_of_the_mean_size": 15.8, "mean_absolute_difference_in_changes_between_members_as_percent_of_their_mean_size": 27.5}, "CCSD(T) against ωB97M-V": {"on_each_member's_sign": {"agree": 3, "disagree": 0}, "on_each_pair's_order": {"agree": 3, "disagree": 0}, "mean_difference": 6.33, "mean_absolute_difference_as_percent_of_the_mean_size": 12.3, "mean_absolute_difference_in_changes_between_members_as_percent_of_their_mean_size": 8.9}}}, {"quantity": "the path's highest free energy above the separate reactants at 25 °C, in kJ/mol", "methods_and_checks": ["Each cluster is a free molecule, whose name gives the bond that breaks after a dash, or as atoms 1 and 2 of its SMILES, and one step's rate isn't a film's etch rate. The functionals' values are def2-TZVPD single points by PySCF 2.15.1, in SMD water unless another continuum is named, on B3LYP-D4's structures, which a learned potential proposed, and with B3LYP-D4's vibrations. Any CCSD(T) is Psi4 1.11's DLPNO, with MP2's correction to the basis limit and ωB97M-V's solvation. The separate reactants are the cluster alone, and the etchant with its waters, each at 1 mol/L but for water, which is pure. Every method's barrier is along the path whose top is the lowest found by ωB97M-V, though it may start from a minimum beside that path, and every method's highest free energy is on that same path, which needn't be the lowest by the other methods. These calculations missed their check against measurements. ωB97M-V's barriers are 13 kJ/mol (17%) off on average for molecules in water, and order 49 of 53 clearly different pairs rightly, but its differences are about as far off as the measured ones are large. Against films' etch rates it's 27 kJ/mol (30%) off for Si, Ge and their compounds, and 44 (54%) too low for metals' oxides. It orders only 24 of 35 clear pairs of films rightly, and wrongly makes nitride faster than silica in dilute HF, and Ge slower than Si in H₂O₂.", "Water's own path also runs in such a bath, so a barrier above water's doesn't mean that this etchant slows the step."], "members": [{"member": "Si(NH₂)₃–NH₂", "ωB97M-V": 70.6, "PBE0-D3(BJ)": 57.8, "r²SCAN-D4": 51.9, "LC-ωPBE-D3(BJ)": 66.9, "ωB97M-V in C-PCM": 77.3}, {"member": "Si(NH₂)₂(OH)–NH₂", "ωB97M-V": 58.9, "PBE0-D3(BJ)": 55.4, "r²SCAN-D4": 48.5, "LC-ωPBE-D3(BJ)": 58.1, "CCSD(T)": 65.6, "ωB97M-V in C-PCM": 72.2}, {"member": "Si(NH₂)(OH)₂–NH₂", "ωB97M-V": 51.5, "PBE0-D3(BJ)": 49.6, "r²SCAN-D4": 41.2, "LC-ωPBE-D3(BJ)": 50.9, "CCSD(T)": 58.3, "ωB97M-V in C-PCM": 57.8}, {"member": "Si(OH)₃–NH₂", "ωB97M-V": 44.3, "PBE0-D3(BJ)": 43.0, "r²SCAN-D4": 34.6, "LC-ωPBE-D3(BJ)": 43.2, "CCSD(T)": 49.8, "ωB97M-V in C-PCM": 53.7}], "agreement": {"margin": 4.0, "all methods": {"on_each_member's_sign": {"agree": 4, "disagree": 0}, "on_each_pair's_order": {"agree": 5, "disagree": 0, "too_close_to_tell": 1}}, "PBE0-D3(BJ) against ωB97M-V": {"on_each_member's_sign": {"agree": 4, "disagree": 0}, "on_each_pair's_order": {"agree": 5, "disagree": 0, "too_close_to_tell": 1}, "mean_difference": -4.87, "mean_absolute_difference_as_percent_of_the_mean_size": 8.7, "mean_absolute_difference_in_changes_between_members_as_percent_of_their_mean_size": 41.8}, "r²SCAN-D4 against ωB97M-V": {"on_each_member's_sign": {"agree": 4, "disagree": 0}, "on_each_pair's_order": {"agree": 5, "disagree": 0, "too_close_to_tell": 1}, "mean_difference": -12.3, "mean_absolute_difference_as_percent_of_the_mean_size": 21.8, "mean_absolute_difference_in_changes_between_members_as_percent_of_their_mean_size": 31.4}, "LC-ωPBE-D3(BJ) against ωB97M-V": {"on_each_member's_sign": {"agree": 4, "disagree": 0}, "on_each_pair's_order": {"agree": 6, "disagree": 0}, "mean_difference": -1.55, "mean_absolute_difference_as_percent_of_the_mean_size": 2.8, "mean_absolute_difference_in_changes_between_members_as_percent_of_their_mean_size": 11.1}, "ωB97M-V in C-PCM against ωB97M-V": {"on_each_member's_sign": {"agree": 4, "disagree": 0}, "on_each_pair's_order": {"agree": 6, "disagree": 0}, "mean_difference": 8.93, "mean_absolute_difference_as_percent_of_the_mean_size": 15.8, "mean_absolute_difference_in_changes_between_members_as_percent_of_their_mean_size": 27.5}, "CCSD(T) against ωB97M-V": {"on_each_member's_sign": {"agree": 3, "disagree": 0}, "on_each_pair's_order": {"agree": 3, "disagree": 0}, "mean_difference": 6.33, "mean_absolute_difference_as_percent_of_the_mean_size": 12.3, "mean_absolute_difference_in_changes_between_members_as_percent_of_their_mean_size": 8.9}}}]}